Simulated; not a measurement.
{"series": "Fe clusters on Ta(110)", "what_changes": "the number of atoms", "about": "These values are gathered from the members' own records, and the series may have further members that aren't given here. A pair of members is compared in the methods that have both. The methods disagree on it if two put it in opposite orders, each by more than any stated margin, and it's otherwise too close to tell if one is within that margin. Signs are counted likewise. A percentage is null where the mean size is within the margin. Agreement between methods doesn't show that they're right.", "quantities": [{"quantity": "binding of the last atom, against a lone adatom, in eV", "methods_and_checks": ["Slab DFT in our DFT code, on the lowest flat and heaped clusters that a search with learned potentials and DFT found. Each semilocal method relaxed those, and any hybrid's or VASP's values are single points. A positive binding is a gain. One that breaks or much stretches a bond of the slab counts as reacted, and is used only where no other was found, or where most clusters react. A cluster is heaped if an atom sits on top of others, or stands over 1.2 Å above one and clearly further from the slab, so an upright one counts. Any other is called flat, and can be tilted, puckered or even three-dimensional. Either may be a saddle. This method missed our own marks against measurements. In r²SCAN+rVV10, dimers' binding on metals had a median error of 47% (0.09 eV; always guessing the measured median gives 34%), too strong in 6 of 14, with the right sign in 10 of 11 changes over 0.1 eV. Lone atoms' binding, nearly all on metals, had a median error of 26% (0.53 eV; always guessing the measured median gives 15%), too strong in 21 of 26, with the right sign in 48 of 62 changes over 0.1 eV. Whether the flat cluster of six is the lower gave the observed wetting in 50 of 59 pairs, and wrongly said 'wets' in 9 and 'does not wet' in 0, while guessing that metals alone are wetted gets 50. No nitride, silica or passivated face was among these. The search can miss a form's lowest cluster, and the slab, its mesh or a sheet's cell can be too small. A search of twice the effort from another seed, on 25 random pairs whose surface mostly stays intact, ended over 0.1 eV lower for 8 of 129 structures and as much higher for 1 (by at most 1.2 eV, or 11% of that one's binding against free atoms). It found 6 forms that the first hadn't, and missed 3. With a denser mesh (and a metal one layer thicker) or a wider sheet, the binding per atom of 12 clusters of four against free atoms moved by at most 0.09 eV (2%). Heaped less flat moved by at most 0.11 eV (10% of its mean size), but for one case whose new search missed the lowest heap, by 2.0 eV."], "members": [{"member": "2 atoms", "r²SCAN+rVV10": 0.16, "RPBE": 0.09}, {"member": "3 atoms", "r²SCAN+rVV10": 0.34, "RPBE": 0.19}, {"member": "4 atoms", "r²SCAN+rVV10": 0.23, "RPBE": 0.21}, {"member": "5 atoms", "r²SCAN+rVV10": 0.29, "RPBE": 0.17}, {"member": "6 atoms", "r²SCAN+rVV10": 0.31, "RPBE": 0.22}], "agreement": {"margin": 0.05, "RPBE against r²SCAN+rVV10": {"on_each_member's_sign": {"agree": 5, "disagree": 0}, "on_each_pair's_order": {"agree": 4, "disagree": 0, "too_close_to_tell": 6}, "mean_difference": -0.09, "mean_absolute_difference_as_percent_of_the_mean_size": 33.8, "mean_absolute_difference_in_changes_between_members_as_percent_of_their_mean_size": 70.5}}}, {"quantity": "energy per atom over the bulk metal, in eV", "methods_and_checks": ["Slab DFT in our DFT code, on the lowest flat and heaped clusters that a search with learned potentials and DFT found. Each semilocal method relaxed those, and any hybrid's or VASP's values are single points. A positive binding is a gain. One that breaks or much stretches a bond of the slab counts as reacted, and is used only where no other was found, or where most clusters react. A cluster is heaped if an atom sits on top of others, or stands over 1.2 Å above one and clearly further from the slab, so an upright one counts. Any other is called flat, and can be tilted, puckered or even three-dimensional. Either may be a saddle. This method missed our own marks against measurements. In r²SCAN+rVV10, dimers' binding on metals had a median error of 47% (0.09 eV; always guessing the measured median gives 34%), too strong in 6 of 14, with the right sign in 10 of 11 changes over 0.1 eV. Lone atoms' binding, nearly all on metals, had a median error of 26% (0.53 eV; always guessing the measured median gives 15%), too strong in 21 of 26, with the right sign in 48 of 62 changes over 0.1 eV. Whether the flat cluster of six is the lower gave the observed wetting in 50 of 59 pairs, and wrongly said 'wets' in 9 and 'does not wet' in 0, while guessing that metals alone are wetted gets 50. No nitride, silica or passivated face was among these. The search can miss a form's lowest cluster, and the slab, its mesh or a sheet's cell can be too small. A search of twice the effort from another seed, on 25 random pairs whose surface mostly stays intact, ended over 0.1 eV lower for 8 of 129 structures and as much higher for 1 (by at most 1.2 eV, or 11% of that one's binding against free atoms). It found 6 forms that the first hadn't, and missed 3. With a denser mesh (and a metal one layer thicker) or a wider sheet, the binding per atom of 12 clusters of four against free atoms moved by at most 0.09 eV (2%). Heaped less flat moved by at most 0.11 eV (10% of its mean size), but for one case whose new search missed the lowest heap, by 2.0 eV."], "members": [{"member": "2 atoms", "r²SCAN+rVV10": 0.44, "RPBE": 0.25}, {"member": "3 atoms", "r²SCAN+rVV10": 0.36, "RPBE": 0.2}, {"member": "4 atoms", "r²SCAN+rVV10": 0.34, "RPBE": 0.17}, {"member": "5 atoms", "r²SCAN+rVV10": 0.32, "RPBE": 0.16}, {"member": "6 atoms", "r²SCAN+rVV10": 0.3, "RPBE": 0.14}], "agreement": {"margin": 0.04, "RPBE against r²SCAN+rVV10": {"on_each_member's_sign": {"agree": 5, "disagree": 0}, "on_each_pair's_order": {"agree": 5, "disagree": 0, "too_close_to_tell": 5}, "mean_difference": -0.168, "mean_absolute_difference_as_percent_of_the_mean_size": 47.7, "mean_absolute_difference_in_changes_between_members_as_percent_of_their_mean_size": 21.9}}}, {"quantity": "heaped less flat, for the whole cluster (positive if flat is lower), in eV", "methods_and_checks": ["Slab DFT in our DFT code, on the lowest flat and heaped clusters that a search with learned potentials and DFT found. Each semilocal method relaxed those, and any hybrid's or VASP's values are single points. A positive binding is a gain. One that breaks or much stretches a bond of the slab counts as reacted, and is used only where no other was found, or where most clusters react. A cluster is heaped if an atom sits on top of others, or stands over 1.2 Å above one and clearly further from the slab, so an upright one counts. Any other is called flat, and can be tilted, puckered or even three-dimensional. Either may be a saddle. This method missed our own marks against measurements. In r²SCAN+rVV10, dimers' binding on metals had a median error of 47% (0.09 eV; always guessing the measured median gives 34%), too strong in 6 of 14, with the right sign in 10 of 11 changes over 0.1 eV. Lone atoms' binding, nearly all on metals, had a median error of 26% (0.53 eV; always guessing the measured median gives 15%), too strong in 21 of 26, with the right sign in 48 of 62 changes over 0.1 eV. Whether the flat cluster of six is the lower gave the observed wetting in 50 of 59 pairs, and wrongly said 'wets' in 9 and 'does not wet' in 0, while guessing that metals alone are wetted gets 50. No nitride, silica or passivated face was among these. The search can miss a form's lowest cluster, and the slab, its mesh or a sheet's cell can be too small. A search of twice the effort from another seed, on 25 random pairs whose surface mostly stays intact, ended over 0.1 eV lower for 8 of 129 structures and as much higher for 1 (by at most 1.2 eV, or 11% of that one's binding against free atoms). It found 6 forms that the first hadn't, and missed 3. With a denser mesh (and a metal one layer thicker) or a wider sheet, the binding per atom of 12 clusters of four against free atoms moved by at most 0.09 eV (2%). Heaped less flat moved by at most 0.11 eV (10% of its mean size), but for one case whose new search missed the lowest heap, by 2.0 eV."], "members": [{"member": "5 atoms", "r²SCAN+rVV10": 1.17, "RPBE": 1.03}, {"member": "6 atoms", "r²SCAN+rVV10": 0.74, "RPBE": 0.79}], "agreement": {"margin": 0.05, "RPBE against r²SCAN+rVV10": {"on_each_member's_sign": {"agree": 2, "disagree": 0}, "on_each_pair's_order": {"agree": 1, "disagree": 0}, "mean_difference": -0.045, "mean_absolute_difference_as_percent_of_the_mean_size": 9.9, "mean_absolute_difference_in_changes_between_members_as_percent_of_their_mean_size": 44.2}}}]}